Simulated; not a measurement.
{"material": "amorphous Si₇₀Y₃₀ oxynitride with 40% N", "family": "silicate, aluminate and oxynitride glasses", "design": {"Al": 0, "Mg": 0, "Sr": 0, "La": 0, "Y": 30, "Sc": 0, "Ta": 0, "Ti": 0, "nitrogen": 40}, "nominal_atomic_percent": {"Si": 27.54, "Y": 11.8, "O": 36.39, "N": 24.26}, "method": "One small cell of this glass, which a learned potential quenched from the melt. r²SCAN in the DFT code relaxed the atoms without spin, in a cell whose volume the potential had set, and HSE06 was run on the result. A gap lies between a cell's highest filled and lowest empty levels at Γ, so tail and defect states count. The formation energy is from the elements' crystals and O₂ and N₂ molecules, with no correction. The quench is many orders of magnitude faster than any real melt's, and the glass has no hydrogen or pores, so a deposited film may be denser or lighter. This composition may crystallise, unmix or lose nitrogen when it is really melted.", "check_against_measurements": "None of these values has been checked against measurements.", "atoms_in_the_cell": {"N": 20, "O": 29, "Si": 22, "Y": 10}, "shows_crystalline_order": false, "formation_energy_ev_per_atom": -2.374, "r2scan_gap_ev": 3.547, "hse06_gap_ev": 4.408, "relaxation": {"converged": true, "steps": 9, "energy_change_ev": -0.153, "largest_force_left_ev_per_angstrom": 0.038}, "structure_from_the_learned_potential": {"cubic_cell_side_angstrom": 10.138, "positions_angstrom": {"N": [[2.81, 6.826, 2.25], [2.016, 3.302, 9.863], [7.984, 5.742, 3.926], [8.33, 7.21, 6.499], [6.579, 1.802, 4.755], [9.636, 9.575, 7.446], [9.102, 3.813, 9.098], [6.245, 7.675, 4.866], [0.555, 2.143, 7.507], [9.426, 4.538, 6.283], [0.658, 9.692, 2.185], [4.25, 3.876, 6.803], [3.847, 5.165, 4.248], [7.932, 3.986, 1.526], [8.138, 1.351, 0.16], [1.148, 0.636, 9.744], [1.146, 5.773, 4.127], [6.854, 0.513, 2.413], [3.111, 9.111, 0.671], [6.882, 9.087, 0.03]], "O": [[3.247, 6.283, 6.588], [3.417, 1.535, 5.656], [0.137, 0.77, 5.069], [4.849, 2.385, 2.915], [5.449, 4.791, 1.947], [9.654, 7.433, 8.953], [2.486, 8.434, 4.917], [1.823, 3.892, 5.676], [6.7, 5.005, 6.245], [3.257, 1.603, 8.256], [2.381, 1.534, 1.833], [2.33, 6.533, 9.744], [5.316, 1.148, 0.17], [6.316, 7.527, 2.319], [8.627, 8.416, 3.455], [7.122, 9.756, 6.382], [4.506, 10.033, 3.704], [0.898, 7.321, 6.695], [8.36, 1.888, 6.838], [3.116, 8.784, 7.483], [4.788, 7.274, 0.115], [9.71, 3.747, 3.741], [2.284, 4.025, 2.239], [7.135, 6.287, 0.23], [5.82, 7.784, 7.608], [5.572, 1.456, 7.307], [5.797, 4.183, 9.655], [10.085, 2.679, 1.442], [9.831, 5.849, 1.769]], "Si": [[4.095, 2.202, 6.939], [8.133, 5.622, 5.806], [6.844, 1.211, 6.282], [2.536, 5.393, 3.17], [1.539, 2.897, 1.278], [6.744, 0.539, 0.733], [2.446, 7.768, 6.461], [6.325, 7.65, 0.656], [5.669, 1.062, 3.469], [7.359, 7.406, 3.646], [1.704, 1.936, 8.821], [8.759, 2.89, 0.381], [8.934, 4.818, 2.714], [3.155, 7.418, 0.67], [6.827, 8.137, 6.379], [9.896, 0.864, 6.664], [3.224, 4.77, 5.798], [0.47, 4.49, 4.976], [6.601, 4.824, 0.805], [9.667, 7.897, 7.359], [1.838, 0.032, 1.021], [9.38, 3.278, 7.528]], "Y": [[5.303, 5.587, 7.928], [0.561, 7.59, 3.033], [9.33, 9.626, 9.685], [0.42, 5.593, 9.769], [4.553, 9.557, 8.889], [4.359, 7.82, 3.728], [8.955, 0.564, 3.19], [5.819, 4.049, 4.126], [4.342, 2.987, 0.85], [2.406, 0.558, 4.177]]}}, "structure_relaxed_by_dft": {"cubic_cell_side_angstrom": 10.138, "positions_angstrom": {"N": [[2.794, 6.828, 2.275], [2.038, 3.281, 9.857], [7.999, 5.76, 3.934], [8.314, 7.224, 6.488], [6.579, 1.801, 4.74], [9.644, 9.581, 7.458], [9.092, 3.78, 9.09], [6.227, 7.706, 4.861], [0.572, 2.131, 7.491], [9.426, 4.535, 6.27], [0.565, 9.609, 2.014], [4.213, 3.914, 6.84], [3.843, 5.131, 4.25], [7.953, 3.991, 1.521], [8.178, 1.308, 0.267], [1.199, 0.611, 9.707], [1.172, 5.758, 4.157], [6.814, 0.446, 2.418], [3.158, 9.119, 0.704], [6.828, 9.08, 0.008]], "O": [[3.207, 6.292, 6.553], [3.478, 1.572, 5.681], [0.131, 0.764, 5.044], [4.876, 2.383, 2.878], [5.473, 4.793, 1.931], [9.643, 7.412, 8.927], [2.448, 8.453, 4.895], [1.813, 3.84, 5.672], [6.709, 4.995, 6.237], [3.301, 1.609, 8.268], [2.337, 1.495, 1.871], [2.298, 6.566, 9.768], [5.334, 1.161, 0.157], [6.323, 7.526, 2.323], [8.62, 8.429, 3.492], [7.068, 9.769, 6.427], [4.469, 10.073, 3.726], [0.876, 7.333, 6.667], [8.382, 1.877, 6.814], [3.1, 8.789, 7.459], [4.775, 7.227, 0.137], [9.719, 3.745, 3.734], [2.28, 4.021, 2.221], [7.145, 6.292, 0.228], [5.798, 7.754, 7.595], [5.63, 1.561, 7.322], [5.844, 4.171, 9.653], [10.106, 2.688, 1.419], [9.837, 5.878, 1.808]], "Si": [[4.138, 2.238, 6.975], [8.131, 5.633, 5.805], [6.851, 1.23, 6.271], [2.537, 5.388, 3.169], [1.56, 2.877, 1.276], [6.732, 0.505, 0.736], [2.424, 7.777, 6.447], [6.315, 7.642, 0.655], [5.667, 1.06, 3.468], [7.351, 7.426, 3.654], [1.726, 1.921, 8.808], [8.769, 2.873, 0.388], [8.941, 4.829, 2.721], [3.146, 7.418, 0.702], [6.803, 8.147, 6.38], [9.893, 0.851, 6.644], [3.194, 4.773, 5.793], [0.478, 4.478, 4.973], [6.625, 4.835, 0.799], [9.656, 7.905, 7.35], [1.839, 0.014, 1.005], [9.387, 3.259, 7.52]], "Y": [[5.331, 5.574, 7.921], [0.56, 7.628, 3.165], [9.387, 9.605, 9.735], [0.4, 5.616, 9.809], [4.537, 9.528, 8.915], [4.342, 7.885, 3.702], [8.915, 0.575, 3.085], [5.811, 4.054, 4.088], [4.363, 2.986, 0.812], [2.417, 0.614, 4.252]]}}, "run_times": ["a learned potential's quench at 7 K/ps in LAMMPS, 4 melts to a run, 4 runs (399 atoms): 4,583 to 5,298 s each on 4 vCPUs (AMD EPYC).", "a learned potential's quench of 6 small cells in LAMMPS (79 atoms): 257 s on 4 vCPUs (AMD EPYC).", "r²SCAN relaxation, 6 runs (79 to 81 atoms): 21 to 107 s each on 16 vCPUs (AMD EPYC).", "r²SCAN single point, 6 runs (79 to 81 atoms): 6 to 12 s each on 16 vCPUs (AMD EPYC, Intel Xeon).", "HSE06 single point, 6 runs (79 to 81 atoms): 11 to 25 s each on 16 vCPUs (AMD EPYC)."]}